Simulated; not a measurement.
{"reaction": "CuI + CH3CH(CH3)OH → Cu(CH3CH(CH3)O) + HI", "what": "Protolysis in the gas: the CH3CH(CH3)O of CH3CH(CH3)OH takes the place of I on Cu, and that leaves with its H.", "abbreviations": {"CH3CH(CH3)O": "isopropoxide"}, "about": "One reaction of two uncharged molecules in the gas. The first is a precursor for atomic layer or chemical vapour deposition, a fragment of one or the product of its earlier exchanges, and the other a co-reactant, etchant, by-product or radical that it may meet. Such reactions run where doses overlap, and are only analogues of those on a surface. The reaction was listed by rule, so the same pair may react faster in another way, and its molecules may never have been made. Each is taken as a monomer, though some, such as BH3 and many of Al's, dimerise. Formulas show which atoms are joined, and no multiple bonds.", "method": {"program": "PySCF 2.15.1, in Gaussian basis sets with density fitting. Elements beyond Kr have scalar-relativistic core potentials, and lighter ones no relativity.", "search": "The learned potential OrbMol-v2 searched each molecule's shapes, conformers and spins. It sought the path from random guesses with the bonds half made, and by drawing the free molecules together, and followed each saddle down on both sides. Isomers of one complex are taken to interconvert freely.", "structures": "The lowest few forms of each molecule and the lowest path's saddles were relaxed in ωB97X-D3(BJ), in def2-TZVP with def2-SVP on C and H. So were that path's intermediates, and the reactants' complex and the deepest one where the potential binds them by over 34 kJ/mol, in one whole spin. That functional also gave the harmonic vibrations (by finite differences), the dipoles, the Mayer bond orders and the Hirshfeld charges, whose free atoms are spherical, spin-restricted Hartree–Fock ones.", "energies": "Single points on those structures in def2-TZVPD, with no counterpoise correction. ωB97M-V is the main method, and each molecule has the spin that is lowest in it. Open shells are unrestricted, and so is a singlet saddle, pair's complex or molecule with a partly filled d shell, where ωB97X-D3(BJ) finds that lower. Those states were tested for stability only in that functional, from which the others start. The d⁰ molecules of Cr, Ru and Os were tested too, unless a doubt says otherwise, but are taken as open shells only where all four functionals prefer that by 8 kJ/mol or more, since exact exchange favours it. Other singlet molecules are restricted and untested. r²SCAN has no exact exchange, and usually puts barriers too low. Spin–orbit coupling is left out, but for the levels of free O, OH and halogen atoms, which are from separate first-order PBE0 runs in our DFT code.", "CCSD(T)": "On restricted Hartree–Fock orbitals with a frozen core, in def2-TZVPP, plus MP2's change on going to def2-QZVPP. It isn't extrapolated to a complete basis. Transition metals' outer s and p shells, and the d shells of Ga to Br and In to I, are correlated in these valence bases with no counterpoise correction, which overbinds their saddles and complexes (by up to 26 kJ/mol, or 39%, in a few tests in MP2).", "thermal_terms": "Ideal gases at 1 bar, of rigid rotors with unscaled harmonic vibrations, each in one conformer. The entropy of modes under about 100 cm⁻¹ is damped by Grimme's formula. All the methods share these terms.", "rates": "Transition-state theory from the free reactants over each saddle, with Eckart's tunnelling. That is in series with their meeting, as hard spheres 5 Å across, and with the products' parting, by detailed balance with such a meeting (or for a single product, with its falling apart at kT/h). They're forward rates, in the limit of high pressure, with any complex in a steady state. An error of 10 kJ/mol changes one eightfold at 300 °C. The shared entropies' error can be tenfold too, and isn't in the spread."}, "known_errors": ["Against measurements on small molecules, ωB97M-V missed three of our five marks. Its reaction enthalpies are off by 7 kJ/mol on average (8%) in 27 cases with no transition metal, which passed, and by 20 (24%) in 14 with one, which missed. Its 16 rates of abstraction are off threefold on average, which passed. Its 12 other rates are off twentyfold, and their changes between like cases by 106%, which missed. The worst are its only two of transition metals: Ti(NMe2)4 with NH3 is ten million times too slow, for no known reason, and Fe(CO)4 with H2, which changes spin, 20,000 times too fast. Its 20 activation energies are off by 7 kJ/mol (42%), which missed. In that order CCSD(T), which lacks that Ti case, is off by 6%, 16%, elevenfold, eightfold and 21%. Four more cases have no calculated rate. Nearly all the rates are of silanes and germanes, and none is of Mo, W, Ru, Rh or Ir, nor of an exchange between centres, a silylation, an addition to an oxo or a transfer of O.", "In 47 random cases with a rate, most of them small, a separate search from other random starts gave one over ten times higher in 1 (2%), by 300,000 times, and over ten times lower in 2.", "DFT refines only the potential's lowest saddle for a stage, unless that fails. "], "molecules": {"CuI": {"spin": "singlet", "reacting_bonds": ["Cu–I 2.37 Å, order 1.04"], "charges_e": ["Cu +0.36"], "dipole_D": 5.15, "symmetry_number": 1}, "CH3CH(CH3)OH": {"spin": "singlet", "reacting_bonds": ["H–O 0.96 Å, order 0.98"], "dipole_D": 1.7, "symmetry_number": 1}, "Cu(CH3CH(CH3)O)": {"spin": "singlet", "reacting_bonds": ["Cu–O 1.80 Å, order 0.83"], "charges_e": ["Cu +0.41"], "dipole_D": 3.99, "symmetry_number": 1}, "HI": {"spin": "singlet", "reacting_bonds": ["H–I 1.61 Å, order 0.99"], "dipole_D": 0.51, "symmetry_number": 1}}, "reaction_enthalpy_at_298_K_kJ_mol": {"ωB97M-V": 162.9, "PW6B95-D3(BJ)": 164.2, "PBE0-D3(BJ)": 166.0, "r²SCAN-D4": 145.0, "CCSD(T)": 154.7, "range": "21.0 kJ/mol, 13% of their mean size", "signs": "agree"}, "of_which_zero_point_kJ_mol": -16.3, "reaction_entropy_at_298_K_J_mol_K": -13.5, "ωB97M-V_reaction_free_energy_at_1_bar_kJ_mol": {"100 °C": 168.3, "200 °C": 170.1, "300 °C": 171.9, "400 °C": 173.7}, "paths": [{"whole_spin": "singlet", "tries": 72, "path": "The lowest found. A lower one may exist.", "stages": [{"no_barrier": "On the potential the free products can fall together into the reactants' complex with no barrier. ωB97X-D3(BJ) single points at 25 places on that approach, from +7 to -324 kJ/mol over those molecules in their lowest spins, show none over 4 kJ/mol, though one between two of them wouldn't show, and that functional and basis tend to bind more than ωB97M-V does."}], "lowest_complexes_found": [{"what": "the reactants' complex", "enthalpy_over_the_free_reactants_at_298_K_kJ_mol": {"ωB97M-V": -117.2, "PW6B95-D3(BJ)": -113.3, "PBE0-D3(BJ)": -117.1, "r²SCAN-D4": -135.8, "range": "22.5 kJ/mol, 19% of their mean size", "signs": "agree"}, "entropy_at_298_K_J_mol_K": -147.5, "parting": ["Cu–I 2.37 Å, order 1.03", "H–O 0.97 Å, order 0.95"], "forming": ["Cu–O 1.98 Å, order 0.35", "H–I 4.82 Å, order 0.00"], "charge_on_the_first_reactants_atoms_e": -0.22}]}], "rates": {"no_saddle": "The methods enter only by the reaction's free energy, so their agreement says nothing of the rate's error.", "°C": [100, 200, 300, 400], "log10_rate_constant_cm3_per_molecule_and_s": {"ωB97M-V": [-33.1, -28.3, -25.1, -22.9], "PW6B95-D3(BJ)": [-33.3, -28.4, -25.3, -23.0], "PBE0-D3(BJ)": [-33.5, -28.6, -25.4, -23.1], "r²SCAN-D4": [-30.6, -26.3, -23.5, -21.5], "CCSD(T)": [-32.0, -27.4, -24.4, -22.3], "range": [2.9, 2.3, 1.9, 1.6]}, "ωB97M-V_log10_chance_per_collision": [-23.6, -18.8, -15.7, -13.5], "ωB97M-V_limited_at_300_°C_by": "the products' parting, so this is only a ceiling, and the need to line up can make the real rate far lower"}, "doubts": ["Some of these results are doubtful; see the notes after them."], "notes_on_the_results": {"doubts": ["At 100 °C and 1 bar a complex's free energy in ωB97M-V is 61 kJ/mol under both the free reactants' and the products'. So once collisions have cooled it the pair can be held there, and the products may come far more slowly than this rate, which counts only free reactants."]}, "run_times": ["search over shapes, conformers and spins, with the learned potential OrbMol-v2, 4 runs (2 to 12 atoms): 7 to 22 s each on 4 vCPUs (AMD EPYC, Intel Xeon).", "ωB97X-D3(BJ) relaxations and vibrations, and single points in four functionals, in PySCF (2 atoms): 67 s on 16 vCPUs (AMD EPYC).", "ωB97X-D3(BJ) relaxations and vibrations, and single points in four functionals, in PySCF, 2 runs (2 to 12 atoms): 11 to 201 s each on 4 vCPUs (AMD EPYC).", "ωB97X-D3(BJ) relaxations and vibrations, and single points in four functionals, in PySCF (12 atoms): 220 s on 8 vCPUs (AMD EPYC).", "search for a reaction's path, with the learned potential OrbMol-v2 (14 atoms): 369 s on 16 vCPUs (AMD EPYC).", "ωB97X-D3(BJ) single points along a path, in PySCF (14 atoms): 542 s on 8 vCPUs (AMD EPYC).", "ωB97X-D3(BJ) relaxation of a complex, its vibrations, and single points in four functionals, in PySCF (14 atoms): 755 s on 8 vCPUs (AMD EPYC).", "CCSD(T) in a triple-zeta basis, and MP2 in that and a quadruple-zeta one, in PySCF, 2 runs (2 atoms): 5 to 81 s each on 4 vCPUs (AMD EPYC).", "CCSD(T) in a triple-zeta basis, and MP2 in that and a quadruple-zeta one, in PySCF (12 atoms): 253 s on 8 vCPUs (Intel Xeon).", "CCSD(T) in a triple-zeta basis, and MP2 in that and a quadruple-zeta one, in PySCF (12 atoms): 1,852 s on 16 vCPUs (AMD EPYC)."]}